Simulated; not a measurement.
{"material": "Pm-3m Cu₃Au(111) on C2/m CuNbO₃(021)", "family": "metals on semiconductors and insulators", "design": {"substrate": "CuNbO3", "film": "Cu3Au", "fit": 1}, "method": "One abrupt interface between two stoichiometric slabs in vacuum, at 0 K, with the film strained to the substrate. Indices are on the axes of each space group's standard setting. Each crystal was relaxed beforehand in r²SCAN+rVV10 in VASP. The learned potential PET-MAD ranked its faces and endings, and with D3 chose the arrangement, and but for magnetic metals and some other magnets set the film's thinning and inner displacements and each slab's far face, which DFT holds as they are. r²SCAN+rVV10 in our DFT code (PAW, 480 eV, dipole correction) relaxed up to 6 Å on each side of the interface, and the same atoms of each slab alone, for up to three pairs of endings. The values are those of the pair with the highest work of separation less the cost of its two cuts, which is the potential's less what the bare slabs gain in DFT. Band edges are those of the unstrained bulk crystals in HSE06, plus any spin–orbit shift from r²SCAN in VASP, lined up by the atoms' potentials in each slab's middle, and followed to the interface along any field there.", "check_against_measurements": {"summary": "The barriers were compared with published measurements on 249 pairs, whatever face was measured and with a pair's two barriers related by its measured gap, and were 0.45 eV off for electrons and 0.53 for holes (root mean square), with the largest misses on wide gaps. Their differences between two substrates under one metal beat predicting none, though for electrons only narrowly without the gaps of over 5 eV, but those between two metals on one substrate didn't: they were 0.44 eV off against 0.38, though 70% of those measured at 0.2 eV or more had the right sign. The works were compared with those of 62 pairs, mostly from liquid drops on ceramics or glass and then raised by 28% (the median by which the solid metals' calculated surface energies exceed their liquids' measured surface tensions), and were 0.76 J/m² too high on average, most of all on nitrides, SiC and diamond, and their differences were worse than predicting none (1.04 against 0.54 J/m²). The dipole is unchecked. Where two metals' barriers were calculated to differ by 0.65 eV or more, the measured difference was typically a third of that, so a ranking of metals is the calculation's, and may not hold in real contacts. The 25 electron barriers that were calculated at 0.6 eV or less, with 1.5 eV or more for holes, were 0.5 eV too low on average. About a fifth of the library was added after this comparison: most of its magnets, ordered alloys and semimetals, every crystal of over 24 atoms, and those with Pr, Nd or a noble gas. Eleven electron barriers with those metals, seven of them Cr's, were then 0.77 eV off, or 0.43 without Cr on BN, which was 2.2 eV too low. Three more were stopped unfinished.", "properties": {"electron barrier": {"bar": "missed, with an error in a change of substrate of 0.63 eV, against a bar of 0.40 and 1.31 for predicting no change", "least_change_taken_as_resolved": "0.65 eV"}, "hole barrier": {"bar": "missed, with an error in a change of substrate of 0.80 eV, against a bar of 0.40 and 1.71 for predicting no change", "least_change_taken_as_resolved": "0.8 eV"}}, "failed": {"a barrier's change between two metals on one substrate": "an error of 0.44 eV, against a bar of 0.40 and 0.38 for predicting no change", "work of separation": "an error in a change of 1.04 J/m², against a bar of 0.45 and 0.54 for predicting no change"}}, "known_limit": "Against measurements of liquid metals on crystals with a gap, this method's works of separation did worse than predicting no change. They are those of ideal, clean faces, and can be many times the measured ones, above all on diamond, SiC and nitrides.", "warnings": ["Nothing tests how far the two crystals would react in time, or whether this interface could be grown. Other faces, endings or oxygen contents can give very different values."], "caution": "Some of these results are doubtful; see the notes after them.", "substrate": {"formula": "CuNbO3", "space_group": "C2/m", "lattice_lengths_A": [9.458, 8.445, 6.685], "face": "(021)", "cells_in_the_ending": 1, "outer_planes_before_relaxing": "O, O at 0.4 Å, CuNbO at 1.0 Å, Cu at 1.3 Å (the cut goes through a plane of O₂, and leaves it partly filled, with O)", "on_the_relaxed_bare_face": "each element's outermost atom lies at a depth of 0.0 Å for O, 0.7 Å for Cu and 1.3 Å for Nb", "hse06_gap_eV": 2.24, "r2scan_rvv10_gap_without_spin_orbit_coupling_eV": 1.28, "spin_orbit_coupling_included": true, "bare_ionisation_energy_eV": 6.6, "bare_electron_affinity_eV": 4.35}, "film": {"formula": "Cu3Au", "space_group": "Pm-3m", "lattice_lengths_A": [3.726, 3.726, 3.726], "face": "(111)", "cells_in_the_ending": 1, "outer_planes_before_relaxing": "Cu₃Au, Cu₃Au at 2.2 Å", "on_the_relaxed_bare_face": "each element's outermost atom lies at a depth of 0.0 Å for Au and 0.1 Å for Cu", "note": "The lattice lengths are the unstrained crystal's, and the bare levels the strained film's.", "bare_work_function_eV": 4.91}, "fit": "3 cells of Cu₃Au(111) on 1 of CuNbO₃(021), with [11-2] along [1-12], in 74.7 Å² and 212 atoms; the film is strained by +4.2% and −0.5% in the plane and −1.2% along its normal", "values": {"electron_barrier_eV": 0.44, "hole_barrier_eV": 1.8, "work_of_separation_J_per_m2": 0.95, "shortest_distance_across_A": 1.96, "interface_dipole_eV": 0.12}, "standard_errors": {}, "definitions": {"electron_barrier_eV": "The substrate's conduction edge less the Fermi level.", "hole_barrier_eV": "The Fermi level less the substrate's valence edge.", "work_of_separation_J_per_m2": "The energy to part the interface into two relaxed slabs, with the film still strained.", "shortest_distance_across_A": "The shortest distance between an atom of the substrate and one of the film.", "interface_dipole_eV": "How far joining raises the film's levels against the substrate's, from where a common vacuum level puts them."}, "search": ["the learned potential PET-MAD, with D3's dispersion, relaxed 32 placings, and has a work of separation of 1.12 J/m² for this one", "CuNbO₃ ends, before relaxing and in one cell of its face, in O, O at 0.4 Å, CuNbO at 1.0 Å, Cu at 1.3 Å (the cut goes through a plane of O₂, and leaves it partly filled, with O)", "Cu₃Au ends, before relaxing and in one cell of its face, in Cu₃Au, Cu₃Au at 2.2 Å"], "other_endings": [], "bonding": "shortest distance across 1.96 Å (Cu–O, the film's atom first); contacts within 1.17 times their covalent radii and 0.7 Å of both atoms' shortest: Cu–O 5.4 per nm² at 1.96–2.22 Å, Cu–Cu 4.0 per nm² at 2.49–2.83 Å, Au–Cu 2.7 per nm² at 2.65–2.67 Å, Cu–Nb 1.3 per nm² at 2.84 Å, Au–Nb 1.3 per nm² at 3.11 Å", "structure": {"cell_A": [[9.089, 0.0, 0.0], [-4.417, 8.224, 0.0], [0.0, 0.0, 50.4]], "symbols": "O O Cu O Nb Cu O Nb O O O O Nb O Cu Nb O Cu O O O O Cu O Nb Cu O Nb O O O O Nb O Cu Nb O Cu O O O O Cu O Nb Cu O Nb O O O O Nb O Cu Nb O Cu O O O O Cu O Nb Cu O Nb O O O O Nb O Cu Nb O Cu O O O O Cu O Nb Cu O Nb O O O O Nb O Cu Nb O Cu O O O O Cu O Nb Cu O Nb O O O O Nb O Cu Nb O Cu O O O O Cu O Nb Cu O Nb O O O O Nb O Cu Nb O Cu O O Cu Cu Cu Au Cu Cu Cu Au Cu Cu Cu Au Cu Cu Cu Au Cu Cu Cu Au Cu Cu Cu Au Cu Cu Cu Au Cu Cu Cu Au Cu Cu Cu Au Cu Cu Cu Au Cu Cu Cu Au Cu Cu Cu Au Cu Cu Cu Au Cu Cu Cu Au Cu Cu Cu Au Cu Cu Cu Au Cu Cu Cu Au Cu Cu Cu Au", "substrate_atoms": 140, "positions_from_the_learned_potential_A": [[-1.27, 3.3, 6.86], [4.75, 2.51, 7.13], [8.18, 1.59, 7.55], [2.2, 0.86, 7.47], [-1.41, 4.52, 8.19], [5.4, 0.88, 7.74], [4.29, 8.06, 8.1], [4.43, 3.56, 8.55], [-2.24, 6.21, 7.91], [0.23, 4.67, 8.95], [1.6, 7.5, 8.39], [3.63, 5.25, 8.31], [-2.87, 7.99, 8.61], [6.23, 3.74, 9.31], [0.57, 2.96, 9.49], [3.03, 6.88, 9.28], [3.44, 2.56, 9.69], [6.82, 2.01, 9.79], [-1.31, 7.98, 10.0], [1.01, 1.26, 10.06], [4.93, 7.02, 10.39], [7.33, 0.36, 10.49], [-0.7, 6.46, 10.89], [2.41, 5.82, 10.85], [3.02, 1.34, 11.2], [5.61, 5.62, 11.32], [-0.08, 4.9, 11.72], [-0.18, 0.47, 11.63], [2.25, 3.08, 11.9], [4.62, 1.32, 12.04], [6.2, 4.11, 12.12], [-0.6, 2.2, 12.25], [1.83, 4.81, 12.36], [1.75, 0.44, 12.37], [0.69, 7.96, 12.77], [-1.31, 3.88, 12.95], [3.93, 7.61, 13.05], [-1.98, 7.11, 13.14], [3.43, 4.92, 13.57], [1.37, 6.48, 13.61], [0.7, 4.05, 14.0], [-1.36, 5.6, 14.04], [4.04, 3.42, 14.47], [7.22, 2.92, 14.56], [3.38, 6.64, 14.66], [1.38, 2.57, 14.84], [4.74, 1.87, 15.24], [0.24, 5.71, 15.25], [7.08, 0.11, 15.36], [4.93, 6.49, 15.56], [1.93, 1.04, 15.62], [-0.22, 7.42, 15.82], [6.62, 1.82, 15.93], [2.12, 5.66, 15.94], [5.48, 4.96, 16.34], [3.48, 0.89, 16.52], [-0.37, 4.61, 16.62], [2.82, 4.11, 16.71], [-0.87, 1.93, 17.14], [6.16, 3.49, 17.18], [5.49, 1.05, 17.57], [3.43, 2.61, 17.61], [8.83, 0.42, 18.04], [-1.49, 8.14, 18.13], [-0.92, 3.65, 18.23], [1.76, 7.79, 18.41], [5.11, 7.09, 18.81], [5.03, 2.72, 18.82], [-1.63, 5.33, 18.93], [0.63, 3.5, 19.13], [2.31, 6.26, 19.19], [4.57, 4.43, 19.39], [-2.1, 7.04, 19.5], [6.91, 2.67, 19.51], [1.18, 1.97, 19.91], [3.85, 6.11, 20.09], [4.43, 1.62, 20.19], [7.61, 1.12, 20.28], [-0.5, 7.15, 20.71], [1.86, 0.49, 20.75], [-3.22, 6.27, 21.14], [3.81, 7.83, 21.18], [0.12, 5.65, 21.61], [3.3, 5.14, 21.7], [3.87, 0.65, 21.8], [-2.54, 4.8, 21.98], [0.81, 4.1, 22.38], [-3.68, 7.94, 22.39], [3.16, 2.34, 22.5], [5.42, 0.5, 22.7], [7.1, 3.27, 22.76], [0.27, 1.43, 22.96], [2.69, 4.05, 23.07], [-1.8, 7.89, 23.08], [1.56, 7.19, 23.48], [-0.44, 3.12, 23.66], [4.8, 6.84, 23.76], [-1.11, 6.34, 23.84], [4.29, 4.16, 24.28], [2.24, 5.71, 24.32], [1.57, 3.28, 24.71], [-0.49, 4.84, 24.75], [4.91, 2.65, 25.18], [-1.0, 2.15, 25.26], [4.25, 5.88, 25.37], [2.25, 1.8, 25.55], [5.6, 1.1, 25.95], [1.1, 4.93, 25.97], [3.56, 7.58, 26.11], [5.79, 5.69, 26.28], [2.74, 0.14, 26.07], [0.7, 6.67, 26.45], [7.49, 1.07, 26.65], [2.99, 4.86, 26.64], [6.32, 4.15, 27.05], [4.26, 0.13, 27.02], [0.44, 3.95, 27.47], [3.6, 3.25, 27.38], [-0.1, 1.18, 27.95], [6.98, 2.7, 27.93], [6.26, 0.23, 28.3], [4.12, 1.68, 28.27], [-4.11, 7.75, 28.67], [-0.85, 7.13, 28.46], [-0.22, 2.95, 29.02], [2.28, 6.83, 29.02], [5.5, 6.06, 29.27], [5.71, 1.75, 29.58], [-0.88, 4.6, 29.96], [1.24, 2.49, 29.96], [2.52, 5.14, 29.63], [5.08, 3.53, 30.06], [-1.73, 6.24, 29.75], [7.58, 1.91, 30.3], [1.93, 0.97, 30.71], [4.1, 5.11, 30.49], [5.07, 0.78, 30.94], [8.23, 0.25, 30.9], [-1.76, 7.52, 31.09], [4.21, 6.74, 31.51], [-0.23, 7.37, 43.43], [4.24, 2.04, 43.43], [1.85, 0.58, 43.43], [1.95, 3.33, 43.54], [1.27, 4.7, 41.38], [1.23, 1.99, 41.38], [3.5, 3.34, 41.37], [3.48, 0.6, 41.38], [2.79, 1.99, 39.28], [-1.67, 7.47, 39.28], [5.04, 0.62, 39.27], [0.58, 6.1, 39.28], [-0.11, 7.48, 37.16], [4.36, 1.99, 37.16], [2.08, 0.63, 37.17], [2.12, 3.39, 37.18], [1.4, 4.78, 35.1], [1.4, 2.04, 35.13], [3.72, 3.38, 35.1], [3.63, 0.65, 35.02], [2.91, 2.17, 32.98], [-1.55, 7.4, 33.02], [5.19, 0.65, 32.87], [5.21, 3.45, 32.89], [-0.31, 1.89, 43.43], [-0.26, 4.78, 43.43], [6.44, 3.33, 43.43], [-2.55, 6.07, 43.54], [-3.23, 7.44, 41.38], [5.82, 4.73, 41.38], [-1.0, 6.08, 41.37], [-1.02, 3.35, 41.38], [-1.71, 4.73, 39.28], [7.33, 1.98, 39.28], [0.54, 3.36, 39.27], [0.5, 0.62, 39.28], [-0.19, 2.0, 37.18], [-0.16, 4.74, 37.16], [6.63, 3.36, 37.15], [-2.4, 6.11, 37.17], [-3.09, 7.51, 35.08], [5.97, 4.75, 35.05], [-0.84, 6.13, 35.05], [-0.88, 3.35, 35.06], [-1.57, 4.76, 32.98], [7.44, 2.02, 32.88], [0.73, 3.45, 32.98], [0.75, 6.07, 32.92], [4.28, 4.63, 43.43], [4.33, 7.52, 43.43], [1.94, 6.07, 43.43], [6.45, 0.59, 43.54], [5.78, 1.96, 41.38], [1.32, 7.47, 41.38], [8.0, 0.6, 41.37], [3.56, 6.09, 41.38], [2.87, 7.47, 39.28], [2.83, 4.72, 39.28], [5.13, 6.1, 39.27], [5.09, 3.36, 39.28], [4.41, 4.74, 37.18], [4.45, 7.5, 37.18], [2.13, 6.13, 37.18], [6.6, 0.63, 37.16], [5.92, 1.98, 34.97], [1.44, 7.51, 35.02], [8.17, 0.64, 35.08], [3.7, 6.12, 35.1], [2.95, 7.57, 33.06], [2.91, 4.65, 33.02], [5.36, 6.1, 33.05], [0.67, 0.81, 33.03]], "relaxed_positions_A": [[-1.27, 3.3, 6.86], [4.75, 2.51, 7.13], [8.18, 1.59, 7.55], [2.2, 0.86, 7.47], [-1.41, 4.52, 8.19], [5.4, 0.88, 7.74], [4.29, 8.06, 8.1], [4.43, 3.56, 8.55], [-2.24, 6.21, 7.91], [0.23, 4.67, 8.95], [1.6, 7.5, 8.39], [3.63, 5.25, 8.31], [-2.87, 7.99, 8.61], [6.23, 3.74, 9.31], [0.57, 2.96, 9.49], [3.03, 6.88, 9.28], [3.44, 2.56, 9.69], [6.82, 2.01, 9.79], [-1.31, 7.98, 10.0], [1.01, 1.26, 10.06], [4.93, 7.02, 10.39], [7.33, 0.36, 10.49], [-0.7, 6.46, 10.89], [2.41, 5.82, 10.85], [3.02, 1.34, 11.2], [5.61, 5.62, 11.32], [-0.08, 4.9, 11.72], [-0.18, 0.47, 11.63], [2.25, 3.08, 11.9], [4.62, 1.32, 12.04], [6.2, 4.11, 12.12], [-0.6, 2.2, 12.25], [1.83, 4.81, 12.36], [1.75, 0.44, 12.37], [0.69, 7.96, 12.77], [-1.31, 3.88, 12.95], [3.93, 7.61, 13.05], [-1.98, 7.11, 13.14], [3.43, 4.92, 13.57], [1.37, 6.48, 13.61], [0.7, 4.05, 14.0], [-1.36, 5.6, 14.04], [4.04, 3.42, 14.47], [7.22, 2.92, 14.56], [3.38, 6.64, 14.66], [1.38, 2.57, 14.84], [4.74, 1.87, 15.24], [0.24, 5.71, 15.25], [7.08, 0.11, 15.36], [4.93, 6.49, 15.56], [1.93, 1.04, 15.62], [-0.22, 7.42, 15.82], [6.62, 1.82, 15.93], [2.12, 5.66, 15.94], [5.48, 4.96, 16.34], [3.48, 0.89, 16.52], [-0.37, 4.61, 16.62], [2.82, 4.11, 16.71], [-0.87, 1.93, 17.14], [6.16, 3.49, 17.18], [5.49, 1.05, 17.57], [3.43, 2.61, 17.61], [8.83, 0.42, 18.04], [-1.49, 8.14, 18.13], [-0.92, 3.65, 18.23], [1.76, 7.79, 18.41], [5.11, 7.09, 18.81], [5.03, 2.72, 18.82], [-1.63, 5.33, 18.93], [0.63, 3.5, 19.13], [2.31, 6.26, 19.19], [4.57, 4.43, 19.39], [-2.1, 7.04, 19.5], [6.91, 2.67, 19.51], [1.18, 1.97, 19.91], [3.85, 6.11, 20.09], [4.43, 1.62, 20.19], [7.61, 1.12, 20.28], [-0.5, 7.15, 20.71], [1.86, 0.49, 20.75], [-3.22, 6.27, 21.14], [3.81, 7.83, 21.18], [0.12, 5.65, 21.61], [3.3, 5.14, 21.7], [3.87, 0.65, 21.8], [-2.54, 4.8, 21.98], [0.81, 4.1, 22.38], [-3.68, 7.94, 22.39], [3.16, 2.34, 22.5], [5.42, 0.5, 22.7], [7.1, 3.27, 22.76], [0.27, 1.43, 22.96], [2.69, 4.05, 23.07], [-1.8, 7.89, 23.08], [1.56, 7.19, 23.48], [-0.44, 3.12, 23.66], [4.8, 6.84, 23.76], [-1.11, 6.34, 23.84], [4.29, 4.16, 24.28], [2.24, 5.71, 24.32], [1.57, 3.28, 24.71], [-0.49, 4.84, 24.75], [4.91, 2.65, 25.18], [-1.0, 2.15, 25.26], [4.25, 5.88, 25.37], [2.25, 1.8, 25.55], [5.6, 1.1, 25.95], [1.1, 4.92, 25.98], [3.56, 7.56, 26.12], [5.79, 5.68, 26.26], [2.75, 0.14, 26.06], [0.71, 6.67, 26.43], [7.49, 1.07, 26.67], [3.0, 4.85, 26.64], [6.33, 4.15, 27.04], [4.26, 0.13, 27.03], [0.43, 3.93, 27.44], [3.6, 3.24, 27.37], [-0.09, 1.14, 27.94], [6.99, 2.7, 27.9], [6.27, 0.22, 28.28], [4.12, 1.67, 28.25], [-4.1, 7.73, 28.7], [-0.82, 7.13, 28.47], [-0.2, 2.94, 29.04], [2.33, 6.83, 29.0], [5.56, 6.05, 29.32], [5.73, 1.75, 29.57], [-0.84, 4.57, 29.95], [1.28, 2.46, 29.92], [2.55, 5.13, 29.62], [5.08, 3.52, 29.99], [-1.69, 6.25, 29.79], [7.61, 1.87, 30.24], [1.96, 0.98, 30.77], [4.1, 5.08, 30.52], [5.12, 0.81, 30.94], [8.28, 0.25, 30.95], [-1.71, 7.52, 31.11], [4.21, 6.71, 31.52], [-0.23, 7.41, 43.49], [4.24, 2.08, 43.49], [1.85, 0.62, 43.48], [1.95, 3.37, 43.59], [1.27, 4.74, 41.44], [1.23, 2.03, 41.44], [3.5, 3.38, 41.43], [3.48, 0.64, 41.43], [2.79, 2.03, 39.33], [-1.67, 7.5, 39.33], [5.05, 0.66, 39.33], [0.59, 6.14, 39.33], [-0.11, 7.52, 37.21], [4.34, 2.01, 37.22], [2.08, 0.66, 37.22], [2.11, 3.42, 37.24], [1.42, 4.78, 35.14], [1.42, 2.08, 35.17], [3.73, 3.4, 35.16], [3.64, 0.67, 35.06], [2.93, 2.18, 33.03], [-1.53, 7.42, 33.06], [5.21, 0.67, 32.9], [5.23, 3.49, 32.93], [-0.31, 1.92, 43.49], [-0.26, 4.82, 43.49], [6.44, 3.36, 43.48], [-2.55, 6.11, 43.59], [-3.23, 7.48, 41.44], [5.82, 4.77, 41.44], [-1.0, 6.12, 41.43], [-1.02, 3.38, 41.43], [-1.71, 4.77, 39.33], [7.34, 2.02, 39.33], [0.54, 3.4, 39.33], [0.5, 0.66, 39.33], [-0.2, 2.04, 37.24], [-0.16, 4.77, 37.22], [6.62, 3.39, 37.19], [-2.4, 6.14, 37.23], [-3.08, 7.51, 35.12], [5.98, 4.78, 35.11], [-0.83, 6.15, 35.11], [-0.87, 3.38, 35.12], [-1.55, 4.79, 33.04], [7.46, 2.02, 33.0], [0.72, 3.46, 33.02], [0.77, 6.1, 32.99], [4.28, 4.66, 43.49], [4.33, 7.56, 43.49], [1.94, 6.1, 43.48], [6.45, 0.63, 43.59], [5.78, 1.99, 41.44], [1.32, 7.51, 41.44], [8.0, 0.64, 41.43], [3.56, 6.12, 41.43], [2.87, 7.51, 39.33], [2.83, 4.76, 39.33], [5.13, 6.14, 39.33], [5.09, 3.4, 39.33], [4.4, 4.77, 37.24], [4.44, 7.52, 37.23], [2.12, 6.16, 37.22], [6.6, 0.66, 37.21], [5.93, 2.0, 35.03], [1.46, 7.54, 35.07], [8.19, 0.65, 35.15], [3.71, 6.13, 35.14], [2.98, 7.63, 33.12], [2.93, 4.66, 33.07], [5.39, 6.14, 33.08], [0.69, 0.83, 33.08]], "largest_force_eV_per_A": 0.06}, "notes_on_the_results": {"warnings": ["CuNbO₃'s bare levels, and so the dipole, are those of its partly filled plane, and may be far from a real surface's. So may the line-up, where the crystals hardly bond."]}, "run_times": ["structure search with the learned potential PET-MAD and D3 (212 atoms): 426 s on 16 vCPUs (AMD EPYC).", "r²SCAN+rVV10 potentials and edges of a bulk crystal in our DFT code (20 atoms): 20 s on 16 vCPUs (Intel Xeon).", "HSE06 band edges of a bulk crystal in our DFT code (20 atoms): 8 s on 60 vCPUs (AMD EPYC).", "r²SCAN+rVV10 relaxation of a slab in our DFT code, 3 runs (72 to 212 atoms): 75 to 635 s each on 16 vCPUs (AMD EPYC, Intel Xeon).", "r²SCAN+rVV10 single point of a slab in our DFT code (212 atoms): 572 s on 60 vCPUs (Intel Xeon).", "r²SCAN+rVV10 single point of a slab in our DFT code, 2 runs (72 to 140 atoms): 166 to 189 s each on 16 vCPUs (AMD EPYC, Intel Xeon)."]}